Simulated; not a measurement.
{"formula": "BaRh3Ge6", "space_group": "Cmcm", "property": "plasma frequency and Fermi velocity", "method": {"name": "r²SCAN", "program": "The DFT code and BoltzTraP2 26.3.1", "known_error": "In our tests on 28 metals, its plasma frequencies missed the measured ones by 13% in the median and were mostly too high, most of all in the magnets Fe and FeSn, at 1.7 and 2.6 times the measured."}, "notes": ["BoltzTraP2 interpolated the bands from 660 irreducible k-points. The sums over the Fermi surface are at 300 K, without spin–orbit coupling. The plasma frequency is Drude's, unscreened. All electrons are taken to have one mean free path λ, which isn't calculated. Correlations that make electrons heavier are left out."], "values": {"plasma_frequency_eV": 3.18, "rms_fermi_velocity_1e5_m_per_s": 4.56, "resistivity_times_mean_free_path_1e-16_ohm_m2": 24.8, "lowest_plasma_frequency_eV": 1.52, "highest_plasma_frequency_eV": 4.58, "resistivity_times_mean_free_path_along_best_axis_1e-16_ohm_m2": 12.9, "resistivity_times_mean_free_path_along_worst_axis_1e-16_ohm_m2": 95.7}, "structure": {"cell": {"a": 7.449, "b": 24.597, "c": 4.242}, "sites": [["Ba", "4c", 0, 0.0882, 0.25], ["Rh", "4c", 0, 0.5392, 0.25], ["Rh", "8g", 0.1987, 0.7128, 0.25], ["Ge", "4c", 0, 0.2514, 0.25], ["Ge", "4c", 0, 0.6349, 0.25], ["Ge", "8g", 0.1901, 0.8261, 0.25], ["Ge", "8g", 0.1905, 0.4522, 0.25]], "relaxed_in": "r²SCAN", "starting_structure": "a guess, made by putting other elements into another crystal's structure, and relaxing or resizing it with learned potentials"}, "ground_state": {"method": "r²SCAN", "program": "dft", "energy_above_hull_meV_per_atom": 56, "magnetic_order": "none"}, "notes_on_the_results": {"notes": ["The plasma frequency is 4.58 eV along c, 2.65 along a and 1.52 along b, with a root mean square of 3.18. On their own k-mesh, these sums have 0.36 states per eV and atom at the Fermi level.", "The resistivity times λ is 12.9 × 10⁻¹⁶ Ω m² along c, 30.2 along a and 95.7 along b, with a harmonic mean of 24.8."]}, "run_times": {"this_property": ["r²SCAN single point with band energies, 7 runs (20 atoms, 112 k-points): from 23 s (bands at 49 k-points) to 2.1 min (bands at 320 k-points) on 16 vCPUs (Intel Xeon), summing to 9.2 min.", "BoltzTraP2, band interpolation and Boltzmann transport, 4 runs (20 atoms): from 3 s (10 bands, 49 irreducible k-points) to 7 s (10 bands, 660 irreducible k-points) on 4 vCPUs (AMD EPYC), summing to 18 s.", "Together these used 2.5 vCPU-hours."]}}